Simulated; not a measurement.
{"material": "P6/mmm ThNi₂(10-10) on P4₂/mnm GeO₂(100)", "family": "metals on semiconductors and insulators", "design": {"substrate": "GeO2", "film": "ThNi2", "fit": 1}, "method": "One abrupt interface between two stoichiometric slabs in vacuum, at 0 K, with the film strained to the substrate. Indices are on the axes of each space group's standard setting. Each crystal was relaxed beforehand in r²SCAN+rVV10 in VASP. The learned potential PET-MAD ranked its faces and endings, and with D3 chose the arrangement, and but for magnetic metals and some other magnets set the film's thinning and inner displacements and each slab's far face, which DFT holds as they are. r²SCAN+rVV10 in our DFT code (PAW, 480 eV, dipole correction) relaxed up to 6 Å on each side of the interface, and the same atoms of each slab alone, for up to three pairs of endings. The values are those of the pair with the highest work of separation less the cost of its two cuts, which is the potential's less what the bare slabs gain in DFT. Band edges are those of the unstrained bulk crystals in HSE06, plus any spin–orbit shift from r²SCAN in VASP, lined up by the atoms' potentials in each slab's middle, and followed to the interface along any field there.", "check_against_measurements": {"summary": "The barriers were compared with published measurements on 249 pairs, whatever face was measured and with a pair's two barriers related by its measured gap, and were 0.45 eV off for electrons and 0.53 for holes (root mean square), with the largest misses on wide gaps. Their differences between two substrates under one metal beat predicting none, though for electrons only narrowly without the gaps of over 5 eV, but those between two metals on one substrate didn't: they were 0.44 eV off against 0.38, though 70% of those measured at 0.2 eV or more had the right sign. The works were compared with those of 62 pairs, mostly from liquid drops on ceramics or glass and then raised by 28% (the median by which the solid metals' calculated surface energies exceed their liquids' measured surface tensions), and were 0.76 J/m² too high on average, most of all on nitrides, SiC and diamond, and their differences were worse than predicting none (1.04 against 0.54 J/m²). The dipole is unchecked. Where two metals' barriers were calculated to differ by 0.65 eV or more, the measured difference was typically a third of that, so a ranking of metals is the calculation's, and may not hold in real contacts. The 25 electron barriers that were calculated at 0.6 eV or less, with 1.5 eV or more for holes, were 0.5 eV too low on average. About a fifth of the library was added after this comparison: most of its magnets, ordered alloys and semimetals, every crystal of over 24 atoms, and those with Pr, Nd or a noble gas. Eleven electron barriers with those metals, seven of them Cr's, were then 0.77 eV off, or 0.43 without Cr on BN, which was 2.2 eV too low. Three more were stopped unfinished.", "properties": {"electron barrier": {"bar": "missed, with an error in a change of substrate of 0.63 eV, against a bar of 0.40 and 1.31 for predicting no change", "least_change_taken_as_resolved": "0.65 eV"}, "hole barrier": {"bar": "missed, with an error in a change of substrate of 0.80 eV, against a bar of 0.40 and 1.71 for predicting no change", "least_change_taken_as_resolved": "0.8 eV"}}, "failed": {"a barrier's change between two metals on one substrate": "an error of 0.44 eV, against a bar of 0.40 and 0.38 for predicting no change", "work of separation": "an error in a change of 1.04 J/m², against a bar of 0.45 and 0.54 for predicting no change"}}, "known_limit": "Against measurements of liquid metals on crystals with a gap, this method's works of separation did worse than predicting no change. They are those of ideal, clean faces, and can be many times the measured ones, above all on diamond, SiC and nitrides.", "warnings": ["Nothing tests how far the two crystals would react in time, or whether this interface could be grown. Other faces, endings or oxygen contents can give very different values."], "caution": "Some of these results are doubtful; see the notes after them.", "substrate": {"formula": "GeO2", "space_group": "P4_2/mnm", "lattice_lengths_A": [4.4, 4.4, 2.875], "face": "(100)", "cells_in_the_ending": 1, "outer_planes_before_relaxing": "O, Ge at 0.9 Å, O at 1.7 Å, O at 2.2 Å", "on_the_relaxed_bare_face": "each element's outermost atom lies at a depth of 0.0 Å for O and 1.0 Å for Ge", "hse06_gap_eV": 3.75, "r2scan_rvv10_gap_without_spin_orbit_coupling_eV": 2.51, "spin_orbit_coupling_included": true, "bare_ionisation_energy_eV": 9.58, "bare_electron_affinity_eV": 5.84}, "film": {"formula": "ThNi2", "space_group": "P6/mmm", "lattice_lengths_A": [4.066, 4.066, 3.759], "face": "(10-10)", "cells_in_the_ending": 1, "outer_planes_before_relaxing": "Ni, Th at 1.2 Å, Ni at 2.3 Å", "on_the_relaxed_bare_face": "each element's outermost atom lies at a depth of 0.0 Å for Ni and 1.2 Å for Th", "note": "The lattice lengths are the unstrained crystal's, and the bare levels the strained film's.", "bare_work_function_eV": 4.29}, "fit": "5 cells of ThNi₂(10-10) on 6 of GeO₂(100), with [1-21-6] along [001], in 75.9 Å² and 204 atoms; the film is strained by +3.1% and −3.7% in the plane and +1.1% along its normal", "values": {"electron_barrier_eV": -0.09, "hole_barrier_eV": 3.84, "work_of_separation_J_per_m2": 2.15, "shortest_distance_across_A": 1.88, "interface_dipole_eV": -1.46}, "standard_errors": {"electron_barrier_eV": 0.2, "hole_barrier_eV": 0.2, "interface_dipole_eV": 0.2}, "definitions": {"electron_barrier_eV": "The substrate's conduction edge less the Fermi level.", "hole_barrier_eV": "The Fermi level less the substrate's valence edge.", "work_of_separation_J_per_m2": "The energy to part the interface into two relaxed slabs, with the film still strained.", "shortest_distance_across_A": "The shortest distance between an atom of the substrate and one of the film.", "interface_dipole_eV": "How far joining raises the film's levels against the substrate's, from where a common vacuum level puts them.", "standard_errors": "Rough allowances for tied endings, a field in a slab, charge in r²SCAN's bands or a semimetal's gap on the k-mesh. They aren't statistical, and leave out the method's own error."}, "search": ["the learned potential PET-MAD, with D3's dispersion, relaxed 30 placings of 3 pairs of endings, and has a work of separation of 2.03 J/m² for this one", "GeO₂ ends, before relaxing and in one cell of its face, in O, Ge at 0.9 Å, O at 1.7 Å, O at 2.2 Å", "ThNi₂ ends, before relaxing and in one cell of its face, in Ni, Th at 1.2 Å, Ni at 2.3 Å"], "other_endings": ["in the same DFT with ThNi₂ ending in Th, Ni at 1.2 Å, Ni at 2.3 Å, which ranks 0.09 J/m² behind: electron barrier −0.13 eV, hole barrier 3.88 eV, dipole −2.64 eV and work of separation 2.21 J/m², with a bare work function of 3.07 eV for ThNi₂ and Th–O nearest across (its joined cell's furthest atom, of O, moved 2.34 Å; less sure, for charge in r²SCAN's own bands, a negative barrier, a rearranged joined cell and the start of a reaction or of mixing)", "in the same DFT with ThNi₂ ending in Ni, Ni at 1.2 Å, Th at 2.3 Å, which ranks 1.04 J/m² behind: electron barrier −0.03 eV, hole barrier 3.78 eV, dipole −1.46 eV and work of separation 1.16 J/m², with a bare work function of 4.34 eV for ThNi₂ and Ni–O nearest across (its joined cell's furthest atom, of Ni, moved 1.40 Å; less sure, for charge in r²SCAN's own bands, a negative barrier, a rearranged joined cell and a rearranged bare slab)"], "bonding": "shortest distance across 1.88 Å (Ni–O, the film's atom first); contacts within 1.17 times their covalent radii and 0.7 Å of both atoms' shortest: Ni–O 6.6 per nm² at 1.88–2.12 Å, Th–O 4.0 per nm² at 2.24–2.37 Å, Ni–Ge 2.6 per nm² at 2.30–2.32 Å", "structure": {"cell_A": [[8.626, 0.0, 0.0], [0.0, 8.799, 0.0], [0.0, 0.0, 44.8]], "symbols": "O Ge O O Ge O O Ge O O Ge O O Ge O O Ge O O Ge O O Ge O O Ge O O Ge O O Ge O O Ge O O Ge O O Ge O O Ge O O Ge O O Ge O O Ge O O Ge O O Ge O O Ge O O Ge O O Ge O O Ge O O Ge O O Ge O O Ge O O Ge O O Ge O O Ge O O Ge O O Ge O O Ge O O Ge O O Ge O O Ge O O Ge O O Ge O O Ge O O Ge O O Ge O O Ge O O Ge O O Ge O O Ge O O Ge O O Ge O O Ge O Ni Th Ni Ni Th Ni Ni Th Ni Ni Th Ni Ni Th Ni Ni Th Ni Ni Th Ni Ni Th Ni Ni Th Ni Ni Th Ni Ni Th Ni Ni Th Ni Ni Th Ni Ni Th Ni Ni Th Ni Ni Th Ni Ni Th Ni Ni Th Ni Ni Th Ni Ni Th Ni", "substrate_atoms": 144, "positions_from_the_learned_potential_A": [[8.62, 1.6, 6.54], [1.44, 2.12, 7.51], [0.0, 3.2, 8.28], [1.44, 0.92, 8.89], [0.0, 0.0, 9.71], [1.44, 3.54, 10.55], [8.63, 1.34, 11.06], [1.44, 2.2, 11.91], [0.0, 3.06, 12.77], [1.44, 0.86, 13.25], [0.0, 0.0, 14.11], [1.44, 3.54, 14.97], [0.0, 1.34, 15.45], [1.44, 2.2, 16.31], [0.0, 3.06, 17.17], [1.44, 0.86, 17.65], [0.0, 0.0, 18.51], [1.44, 3.53, 19.39], [8.62, 1.34, 19.92], [1.45, 2.18, 20.7], [0.01, 3.05, 21.62], [1.5, 0.94, 22.17], [0.02, 0.76, 23.46], [0.76, 3.93, 24.38], [8.62, 6.0, 6.54], [1.44, 6.52, 7.51], [0.0, 7.6, 8.28], [1.44, 5.32, 8.89], [0.0, 4.4, 9.71], [1.44, 7.94, 10.55], [8.63, 5.74, 11.06], [1.44, 6.6, 11.91], [0.0, 7.46, 12.77], [1.44, 5.26, 13.25], [0.0, 4.4, 14.11], [1.44, 7.94, 14.97], [0.0, 5.74, 15.45], [1.44, 6.6, 16.31], [0.0, 7.46, 17.17], [1.44, 5.26, 17.65], [0.0, 4.4, 18.51], [1.45, 7.96, 19.39], [0.0, 5.69, 19.89], [1.38, 6.63, 20.74], [0.02, 7.47, 21.57], [1.37, 5.27, 22.24], [8.52, 4.31, 22.89], [1.83, 8.15, 24.1], [2.87, 1.6, 6.54], [4.31, 2.12, 7.51], [2.88, 3.2, 8.28], [4.31, 0.92, 8.89], [2.88, 0.0, 9.71], [4.31, 3.54, 10.55], [2.88, 1.34, 11.06], [4.31, 2.2, 11.91], [2.88, 3.06, 12.77], [4.31, 0.86, 13.25], [2.88, 0.0, 14.11], [4.31, 3.54, 14.97], [2.88, 1.34, 15.45], [4.31, 2.2, 16.31], [2.88, 3.06, 17.17], [4.31, 0.86, 17.65], [2.88, 0.0, 18.51], [4.3, 3.57, 19.39], [2.89, 1.33, 19.91], [4.3, 2.26, 20.72], [2.85, 3.09, 21.61], [4.34, 0.99, 22.16], [2.92, 8.73, 22.82], [5.31, 5.37, 24.43], [2.87, 6.0, 6.54], [4.31, 6.52, 7.51], [2.88, 7.6, 8.28], [4.31, 5.32, 8.89], [2.88, 4.4, 9.71], [4.31, 7.94, 10.55], [2.88, 5.74, 11.06], [4.31, 6.6, 11.91], [2.88, 7.46, 12.77], [4.31, 5.26, 13.25], [2.88, 4.4, 14.11], [4.31, 7.94, 14.97], [2.88, 5.74, 15.45], [4.31, 6.6, 16.31], [2.88, 7.46, 17.17], [4.31, 5.26, 17.65], [2.88, 4.4, 18.51], [4.32, 7.95, 19.39], [2.84, 5.73, 19.91], [4.32, 6.57, 20.64], [2.91, 7.42, 21.6], [4.29, 5.28, 22.05], [2.86, 4.41, 22.95], [4.44, 8.18, 23.87], [5.75, 1.6, 6.54], [7.19, 2.12, 7.51], [5.75, 3.2, 8.28], [7.19, 0.92, 8.89], [5.75, 0.0, 9.71], [7.19, 3.54, 10.55], [5.75, 1.34, 11.06], [7.19, 2.2, 11.91], [5.75, 3.06, 12.77], [7.19, 0.86, 13.25], [5.75, 0.0, 14.11], [7.19, 3.54, 14.97], [5.75, 1.34, 15.45], [7.19, 2.2, 16.31], [5.75, 3.06, 17.17], [7.19, 0.86, 17.65], [5.75, 0.0, 18.51], [7.18, 3.54, 19.4], [5.73, 1.33, 19.92], [7.16, 2.22, 20.7], [5.7, 3.16, 21.56], [7.16, 1.03, 22.18], [5.83, 8.74, 22.81], [6.97, 3.51, 23.71], [5.75, 6.0, 6.54], [7.19, 6.52, 7.51], [5.75, 7.6, 8.28], [7.19, 5.32, 8.89], [5.75, 4.4, 9.71], [7.19, 7.94, 10.55], [5.75, 5.74, 11.06], [7.19, 6.6, 11.91], [5.75, 7.46, 12.77], [7.19, 5.26, 13.25], [5.75, 4.4, 14.11], [7.19, 7.94, 14.97], [5.75, 5.74, 15.45], [7.19, 6.6, 16.31], [5.75, 7.46, 17.17], [7.19, 5.26, 17.65], [5.75, 4.4, 18.51], [7.19, 7.96, 19.38], [5.8, 5.74, 19.91], [7.27, 6.67, 20.7], [5.77, 7.45, 21.58], [7.22, 5.42, 22.21], [5.76, 4.56, 22.86], [7.17, 8.31, 24.02], [3.84, 7.18, 38.26], [4.72, 4.55, 37.2], [2.13, 3.69, 36.01], [3.0, 5.45, 34.8], [5.58, 6.34, 33.61], [3.0, 5.46, 32.47], [3.86, 7.22, 31.24], [4.7, 4.58, 30.07], [2.17, 3.69, 28.89], [2.98, 5.41, 27.43], [3.82, 2.66, 26.55], [3.52, 4.71, 25.17], [5.56, 1.9, 38.26], [6.44, 8.07, 37.2], [3.86, 7.21, 36.01], [4.72, 0.17, 34.8], [7.31, 1.06, 33.61], [4.72, 0.19, 32.47], [5.59, 1.94, 31.24], [6.46, 8.08, 30.09], [3.74, 7.07, 28.9], [4.64, 0.12, 27.87], [5.57, 6.18, 26.48], [4.52, 0.02, 25.64], [7.29, 5.42, 38.26], [8.17, 2.79, 37.2], [5.58, 1.93, 36.01], [6.45, 3.69, 34.8], [0.41, 4.58, 33.61], [6.45, 3.7, 32.47], [7.31, 5.46, 31.24], [8.19, 2.8, 30.07], [5.57, 1.93, 28.95], [6.46, 3.69, 27.77], [7.22, 0.9, 26.55], [6.65, 3.25, 25.55], [0.39, 0.14, 38.26], [1.27, 6.31, 37.2], [7.31, 5.45, 36.01], [8.17, 7.21, 34.8], [2.13, 8.1, 33.61], [8.17, 7.22, 32.47], [0.41, 0.18, 31.24], [1.28, 6.32, 30.07], [7.33, 5.47, 28.94], [8.25, 7.17, 27.67], [0.46, 4.55, 26.55], [7.79, 7.17, 25.42], [2.11, 3.66, 38.26], [2.99, 1.03, 37.2], [0.41, 0.17, 36.01], [1.27, 1.93, 34.8], [3.86, 2.82, 33.61], [1.27, 1.95, 32.47], [2.14, 3.7, 31.24], [2.98, 1.05, 30.09], [0.43, 0.17, 28.91], [1.31, 1.9, 27.6], [2.01, 8.03, 26.34], [0.63, 1.99, 25.32]], "relaxed_positions_A": [[8.62, 1.6, 6.54], [1.44, 2.12, 7.51], [0.0, 3.2, 8.28], [1.44, 0.92, 8.89], [0.0, 0.0, 9.71], [1.44, 3.54, 10.55], [8.63, 1.34, 11.06], [1.44, 2.2, 11.91], [0.0, 3.06, 12.77], [1.44, 0.86, 13.25], [0.0, 0.0, 14.11], [1.44, 3.54, 14.97], [0.0, 1.34, 15.45], [1.44, 2.2, 16.31], [0.0, 3.06, 17.17], [1.44, 0.86, 17.65], [0.0, 0.0, 18.51], [1.44, 3.52, 19.36], [8.61, 1.33, 19.88], [1.44, 2.17, 20.7], [-0.01, 3.05, 21.56], [1.5, 0.94, 22.14], [0.07, 0.65, 23.5], [0.88, 3.81, 24.23], [8.62, 6.0, 6.54], [1.44, 6.52, 7.51], [0.0, 7.6, 8.28], [1.44, 5.32, 8.89], [0.0, 4.4, 9.71], [1.44, 7.94, 10.55], [8.63, 5.74, 11.06], [1.44, 6.6, 11.91], [0.0, 7.46, 12.77], [1.44, 5.26, 13.25], [0.0, 4.4, 14.11], [1.44, 7.94, 14.97], [0.0, 5.74, 15.45], [1.44, 6.6, 16.31], [0.0, 7.46, 17.17], [1.44, 5.26, 17.65], [0.0, 4.4, 18.51], [1.45, 7.94, 19.36], [0.0, 5.69, 19.86], [1.39, 6.61, 20.75], [0.02, 7.47, 21.54], [1.38, 5.27, 22.21], [8.51, 4.29, 22.86], [1.72, 8.14, 24.01], [2.87, 1.6, 6.54], [4.31, 2.12, 7.51], [2.88, 3.2, 8.28], [4.31, 0.92, 8.89], [2.88, 0.0, 9.71], [4.31, 3.54, 10.55], [2.88, 1.34, 11.06], [4.31, 2.2, 11.91], [2.88, 3.06, 12.77], [4.31, 0.86, 13.25], [2.88, 0.0, 14.11], [4.31, 3.54, 14.97], [2.88, 1.34, 15.45], [4.31, 2.2, 16.31], [2.88, 3.06, 17.17], [4.31, 0.86, 17.65], [2.88, 0.0, 18.51], [4.3, 3.55, 19.36], [2.89, 1.34, 19.87], [4.29, 2.25, 20.73], [2.84, 3.1, 21.59], [4.33, 0.98, 22.13], [2.91, 8.72, 22.8], [5.35, 5.44, 24.4], [2.87, 6.0, 6.54], [4.31, 6.52, 7.51], [2.88, 7.6, 8.28], [4.31, 5.32, 8.89], [2.88, 4.4, 9.71], [4.31, 7.94, 10.55], [2.88, 5.74, 11.06], [4.31, 6.6, 11.91], [2.88, 7.46, 12.77], [4.31, 5.26, 13.25], [2.88, 4.4, 14.11], [4.31, 7.94, 14.97], [2.88, 5.74, 15.45], [4.31, 6.6, 16.31], [2.88, 7.46, 17.17], [4.31, 5.26, 17.65], [2.88, 4.4, 18.51], [4.32, 7.93, 19.36], [2.84, 5.73, 19.87], [4.32, 6.56, 20.65], [2.9, 7.43, 21.56], [4.29, 5.29, 22.03], [2.83, 4.39, 23.01], [4.4, 8.17, 23.83], [5.75, 1.6, 6.54], [7.19, 2.12, 7.51], [5.75, 3.2, 8.28], [7.19, 0.92, 8.89], [5.75, 0.0, 9.71], [7.19, 3.54, 10.55], [5.75, 1.34, 11.06], [7.19, 2.2, 11.91], [5.75, 3.06, 12.77], [7.19, 0.86, 13.25], [5.75, 0.0, 14.11], [7.19, 3.54, 14.97], [5.75, 1.34, 15.45], [7.19, 2.2, 16.31], [5.75, 3.06, 17.17], [7.19, 0.86, 17.65], [5.75, 0.0, 18.51], [7.18, 3.53, 19.36], [5.72, 1.34, 19.88], [7.15, 2.2, 20.72], [5.69, 3.16, 21.55], [7.15, 1.02, 22.16], [5.83, 8.74, 22.82], [7.0, 3.54, 23.69], [5.75, 6.0, 6.54], [7.19, 6.52, 7.51], [5.75, 7.6, 8.28], [7.19, 5.32, 8.89], [5.75, 4.4, 9.71], [7.19, 7.94, 10.55], [5.75, 5.74, 11.06], [7.19, 6.6, 11.91], [5.75, 7.46, 12.77], [7.19, 5.26, 13.25], [5.75, 4.4, 14.11], [7.19, 7.94, 14.97], [5.75, 5.74, 15.45], [7.19, 6.6, 16.31], [5.75, 7.46, 17.17], [7.19, 5.26, 17.65], [5.75, 4.4, 18.51], [7.18, 7.95, 19.35], [5.79, 5.74, 19.87], [7.26, 6.66, 20.71], [5.76, 7.46, 21.54], [7.21, 5.4, 22.16], [5.74, 4.58, 22.88], [7.19, 8.24, 23.97], [3.9, 7.21, 38.28], [4.78, 4.58, 37.21], [2.2, 3.72, 36.02], [3.06, 5.48, 34.82], [5.65, 6.36, 33.62], [3.06, 5.49, 32.48], [3.93, 7.25, 31.26], [4.75, 4.58, 30.07], [2.21, 3.67, 28.89], [3.01, 5.43, 27.42], [3.87, 2.68, 26.53], [3.54, 4.79, 25.18], [5.63, 1.93, 38.28], [6.51, 8.1, 37.21], [3.92, 7.24, 36.02], [4.79, 0.2, 34.82], [7.37, 1.08, 33.62], [4.79, 0.21, 32.48], [5.65, 1.97, 31.26], [6.51, 8.09, 30.12], [3.81, 7.08, 28.91], [4.67, 0.11, 27.83], [5.63, 6.18, 26.49], [4.53, 0.05, 25.57], [7.35, 5.45, 38.28], [8.23, 2.82, 37.21], [5.65, 1.96, 36.02], [6.51, 3.72, 34.82], [0.47, 4.6, 33.62], [6.51, 3.73, 32.48], [7.38, 5.49, 31.26], [8.25, 2.82, 30.09], [5.6, 1.92, 28.96], [6.51, 3.67, 27.77], [7.27, 0.92, 26.6], [6.67, 3.23, 25.53], [0.45, 0.17, 38.28], [1.33, 6.34, 37.21], [7.37, 5.48, 36.02], [8.24, 7.24, 34.82], [2.2, 8.12, 33.62], [8.24, 7.25, 32.48], [0.48, 0.21, 31.26], [1.34, 6.33, 30.05], [7.37, 5.45, 28.95], [8.31, 7.16, 27.65], [0.55, 4.51, 26.48], [7.83, 7.12, 25.38], [2.18, 3.69, 38.28], [3.06, 1.06, 37.21], [0.47, 0.2, 36.02], [1.34, 1.96, 34.82], [3.92, 2.84, 33.62], [1.34, 1.97, 32.48], [2.2, 3.73, 31.26], [3.03, 1.06, 30.09], [0.48, 0.17, 28.9], [1.35, 1.89, 27.57], [2.06, 8.07, 26.33], [0.72, 1.97, 25.27]], "largest_force_eV_per_A": 0.077}, "notes_on_the_results": {"warnings": ["The Fermi level has reached r²SCAN's own conduction band, whose carriers hold it back, so the barriers are less sure. The edges are read just behind the relaxed atoms.", "A negative barrier's size isn't reliable, since the edges were corrected after the charge had settled, and the k-mesh misses the band's extremum. It means that there is little or no barrier, and that the other is about the gap.", "The joined cell has rearranged, moving an atom of O in GeO₂ by 2.2 Å, and another search could end elsewhere.", "The crystals have begun to react or mix, and the values include that. These atoms have lost at least half of their shortest bonds to their own crystal, and are bonded to the other: 1 O of GeO₂ (from Ge to Ni)."]}, "run_times": ["structure search with the learned potential PET-MAD and D3 (204 atoms): 751 s on 16 vCPUs (AMD EPYC).", "r²SCAN+rVV10 potentials and edges of a bulk crystal in our DFT code (6 atoms): 4 s on 16 vCPUs (AMD EPYC).", "HSE06 band edges of a bulk crystal in our DFT code (6 atoms): 5 s on 16 vCPUs (AMD EPYC).", "r²SCAN+rVV10 relaxation of a slab in our DFT code, 7 runs (60 to 204 atoms): 155 to 1,376 s each on 16 vCPUs (AMD EPYC, Intel Xeon).", "r²SCAN+rVV10 single point of a slab in our DFT code, 3 runs (204 atoms): 359 to 587 s each on 60 vCPUs (AMD EPYC, Intel Xeon).", "r²SCAN+rVV10 single point of a slab in our DFT code, 4 runs (60 to 144 atoms): 143 to 324 s each on 16 vCPUs (AMD EPYC, Intel Xeon)."]}